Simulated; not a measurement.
{"formula": "V11Pt", "space_group": "Immm", "property": "plasma frequency and Fermi velocity", "method": {"name": "r²SCAN", "program": "The DFT code and BoltzTraP2 26.3.1", "known_error": "In our tests on 28 metals, its plasma frequencies missed the measured ones by 13% in the median and were mostly too high, most of all in the magnets Fe and FeSn, at 1.7 and 2.6 times the measured."}, "notes": ["BoltzTraP2 interpolated the bands from 578 irreducible k-points. The sums over the Fermi surface are at 300 K, without spin–orbit coupling. The plasma frequency is Drude's, unscreened. All electrons are taken to have one mean free path λ, which isn't calculated. Correlations that make electrons heavier are left out."], "structure": {"cell": {"a": 4.27, "b": 5.982, "c": 12.497}, "sites": [["V", "2a", 0, 0, 0], ["V", "4h", 0, 0.2594, 0.5], ["V", "4i", 0, 0, 0.333], ["V", "4j", 0.5, 0, 0.1652], ["V", "8l", 0, 0.244, 0.171], ["Pt", "2d", 0.5, 0, 0.5]], "relaxed_in": "r²SCAN", "starting_structure": "a guess, made by putting other elements into another crystal's structure, and relaxing or resizing it with learned potentials"}, "values": {"plasma_frequency_eV": 5.05, "rms_fermi_velocity_1e5_m_per_s": 3.58, "resistivity_times_mean_free_path_1e-16_ohm_m2": 7.4, "lowest_plasma_frequency_eV": 4.51, "highest_plasma_frequency_eV": 5.84, "resistivity_times_mean_free_path_along_best_axis_1e-16_ohm_m2": 5.93, "resistivity_times_mean_free_path_along_worst_axis_1e-16_ohm_m2": 9.07}, "ground_state": {"method": "r²SCAN", "program": "dft", "energy_above_hull_meV_per_atom": 0, "magnetic_order": "none"}, "notes_on_the_results": {"notes": ["The plasma frequency is 5.84 eV along b, 4.68 along a and 4.51 along c, with a root mean square of 5.05. On their own k-mesh, these sums have 1.01 states per eV and atom at the Fermi level.", "The resistivity times λ is 5.93 × 10⁻¹⁶ Ω m² along b, 7.90 along a and 9.07 along c, with a harmonic mean of 7.40."]}, "run_times": {"this_property": ["r²SCAN single point with band energies, 5 runs (12 atoms, 320 k-points): from 10 s (bands at 93 k-points) to 28 s (bands at 578 k-points) on 16 vCPUs (AMD EPYC), summing to 83 s.", "BoltzTraP2, band interpolation and Boltzmann transport, 3 runs (12 atoms): from 4 s (12 bands, 93 irreducible k-points) to 8 s (13 bands, 578 irreducible k-points) on 4 vCPUs (Intel Xeon), summing to 17 s.", "Together these used 23 vCPU-minutes."]}}